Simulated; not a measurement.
{"formula": "Sc3Rh7As4", "space_group": "C2/m", "property": "plasma frequency and Fermi velocity", "method": {"name": "r²SCAN", "program": "The DFT code and BoltzTraP2 26.3.1", "known_error": "In our tests on 28 metals, its plasma frequencies missed the measured ones by 13% in the median and were mostly too high, most of all in the magnets Fe and FeSn, at 1.7 and 2.6 times the measured."}, "notes": ["BoltzTraP2 interpolated the bands from 1960 irreducible k-points. The sums over the Fermi surface are at 300 K, without spin–orbit coupling. The plasma frequency is Drude's, unscreened. All electrons are taken to have one mean free path λ, which isn't calculated. Correlations that make electrons heavier are left out."], "values": {"plasma_frequency_eV": 2.65, "rms_fermi_velocity_1e5_m_per_s": 2.78, "resistivity_times_mean_free_path_1e-16_ohm_m2": 21.6, "lowest_plasma_frequency_eV": 1.93, "highest_plasma_frequency_eV": 3.16, "resistivity_times_mean_free_path_along_best_axis_1e-16_ohm_m2": 15.7, "resistivity_times_mean_free_path_along_worst_axis_1e-16_ohm_m2": 38.8}, "structure": {"cell": {"a": 14.811, "b": 3.95, "c": 9.095, "beta": 123.83}, "sites": [["Sc", "2a", 0, 0, 0], ["Sc", "4i", 0.3344, 0, 0.3417], ["Rh", "2c", 0, 0, 0.5], ["Rh", "4i", 0.1671, 0, 0.4294], ["Rh", "4i", 0.3024, 0, 0.96], ["Rh", "4i", 0.4896, 0, 0.712], ["As", "4i", 0.1086, 0, 0.8311], ["As", "4i", 0.3331, 0, 0.7323]], "relaxed_in": "r²SCAN", "starting_structure": "a guess, made by putting other elements into another crystal's structure, and relaxing or resizing it with learned potentials"}, "ground_state": {"method": "r²SCAN", "program": "dft", "energy_above_hull_meV_per_atom": 1, "magnetic_order": "none"}, "notes_on_the_results": {"notes": ["The plasma frequency is 3.16 eV at 15° from [10−1], 2.71 along b and 1.93 at 16° from [101], with a root mean square of 2.65. On their own k-mesh, these sums have 0.55 states per eV and atom at the Fermi level.", "The resistivity times λ is 15.7 × 10⁻¹⁶ Ω m² at 15° from [10−1], 20.3 along b and 38.8 at 17° from [101], with a harmonic mean of 21.6."]}, "run_times": {"this_property": ["r²SCAN single point with band energies, 8 runs (14 atoms, 240 k-points): from 17 s (bands at 104 k-points) to 61 s (bands at 980 k-points) on 16 vCPUs (AMD EPYC), summing to 5.0 min.", "BoltzTraP2, band interpolation and Boltzmann transport, 4 runs (14 atoms, 6 bands): from 3 s (104 irreducible k-points) to 17 s (1,960 irreducible k-points) on 4 vCPUs (AMD EPYC), summing to 27 s.", "Together these used 81 vCPU-minutes."]}}